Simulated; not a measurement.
{"material": "Pm-3n Nb₃Sn(110) on F-43m InSb(110)", "family": "metals on semiconductors and insulators", "design": {"substrate": "InSb", "film": "Nb3Sn", "fit": 1}, "method": "One abrupt interface between two stoichiometric slabs in vacuum, at 0 K, with the film strained to the substrate. Indices are on the axes of each space group's standard setting. Each crystal was relaxed beforehand in r²SCAN+rVV10 in VASP. The learned potential PET-MAD ranked its faces and endings, and with D3 chose the arrangement, and but for magnetic metals and some other magnets set the film's thinning and inner displacements and each slab's far face, which DFT holds as they are. r²SCAN+rVV10 in our DFT code (PAW, 480 eV, dipole correction) relaxed up to 6 Å on each side of the interface, and the same atoms of each slab alone, for up to three pairs of endings. The values are those of the pair with the highest work of separation less the cost of its two cuts, which is the potential's less what the bare slabs gain in DFT. Band edges are those of the unstrained bulk crystals in HSE06, plus any spin–orbit shift from r²SCAN in VASP, lined up by the atoms' potentials in each slab's middle, and followed to the interface along any field there.", "check_against_measurements": {"summary": "The barriers were compared with published measurements on 249 pairs, whatever face was measured and with a pair's two barriers related by its measured gap, and were 0.45 eV off for electrons and 0.53 for holes (root mean square), with the largest misses on wide gaps. Their differences between two substrates under one metal beat predicting none, though for electrons only narrowly without the gaps of over 5 eV, but those between two metals on one substrate didn't: they were 0.44 eV off against 0.38, though 70% of those measured at 0.2 eV or more had the right sign. The works were compared with those of 62 pairs, mostly from liquid drops on ceramics or glass and then raised by 28% (the median by which the solid metals' calculated surface energies exceed their liquids' measured surface tensions), and were 0.76 J/m² too high on average, most of all on nitrides, SiC and diamond, and their differences were worse than predicting none (1.04 against 0.54 J/m²). The dipole is unchecked. Where two metals' barriers were calculated to differ by 0.65 eV or more, the measured difference was typically a third of that, so a ranking of metals is the calculation's, and may not hold in real contacts. The 25 electron barriers that were calculated at 0.6 eV or less, with 1.5 eV or more for holes, were 0.5 eV too low on average. About a fifth of the library was added after this comparison: most of its magnets, ordered alloys and semimetals, every crystal of over 24 atoms, and those with Pr, Nd or a noble gas. Eleven electron barriers with those metals, seven of them Cr's, were then 0.77 eV off, or 0.43 without Cr on BN, which was 2.2 eV too low. Three more were stopped unfinished.", "properties": {"electron barrier": {"bar": "missed, with an error in a change of substrate of 0.63 eV, against a bar of 0.40 and 1.31 for predicting no change", "least_change_taken_as_resolved": "0.65 eV"}, "hole barrier": {"bar": "missed, with an error in a change of substrate of 0.80 eV, against a bar of 0.40 and 1.71 for predicting no change", "least_change_taken_as_resolved": "0.8 eV"}}, "failed": {"a barrier's change between two metals on one substrate": "an error of 0.44 eV, against a bar of 0.40 and 0.38 for predicting no change", "work of separation": "an error in a change of 1.04 J/m², against a bar of 0.45 and 0.54 for predicting no change"}}, "known_limit": "Against measurements of liquid metals on crystals with a gap, this method's works of separation did worse than predicting no change. They are those of ideal, clean faces, and can be many times the measured ones, above all on diamond, SiC and nitrides. Our DFT code often warns that a k-mesh, which is shifted off Γ, lacks the crystal's symmetry. For 107 bulk crystals with that warning, the HSE06 gaps were within 0.1 eV of VASP's. Its effect on the slabs is untested.", "warnings": ["Nothing tests how far the two crystals would react in time, or whether this interface could be grown. Other faces, endings or oxygen contents can give very different values."], "caution": "Some of these results are doubtful; see the notes after them.", "substrate": {"formula": "InSb", "space_group": "F-43m", "lattice_lengths_A": [6.528, 6.528, 6.528], "face": "(110)", "cells_in_the_ending": 1, "outer_planes_before_relaxing": "InSb, InSb at 2.3 Å", "on_the_relaxed_bare_face": "each element's outermost atom lies at a depth of 0.0 Å for Sb and 0.8 Å for In", "hse06_gap_eV": 0.09, "r2scan_rvv10_gap_without_spin_orbit_coupling_eV": 0.09, "spin_orbit_coupling_included": true, "bare_ionisation_energy_eV": 4.59, "bare_electron_affinity_eV": 4.5}, "film": {"formula": "Nb3Sn", "space_group": "Pm-3n", "lattice_lengths_A": [5.291, 5.291, 5.291], "face": "(110)", "cells_in_the_ending": 1, "outer_planes_before_relaxing": "Nb₂, Nb₂ at 0.9 Å, Nb₂ at 1.9 Å, Sn₂ at 2.8 Å", "on_the_relaxed_bare_face": "each element's outermost atom lies at a depth of 0.0 Å for Nb and 2.7 Å for Sn", "note": "The lattice lengths are the unstrained crystal's, and the bare levels the strained film's.", "bare_work_function_eV": 3.71}, "fit": "3 cells of Nb₃Sn(110) on 4 of InSb(110), with [1-11] along [1-10], in 120.5 Å² and 176 atoms; the film is strained by +0.7% and +0.7% in the plane and −0.7% along its normal", "values": {"electron_barrier_eV": -0.36, "hole_barrier_eV": 0.45, "work_of_separation_J_per_m2": 2.92, "shortest_distance_across_A": 2.74, "interface_dipole_eV": -0.43}, "standard_errors": {"electron_barrier_eV": 0.36, "hole_barrier_eV": 0.36, "interface_dipole_eV": 0.36}, "definitions": {"electron_barrier_eV": "The substrate's conduction edge less the Fermi level.", "hole_barrier_eV": "The Fermi level less the substrate's valence edge.", "work_of_separation_J_per_m2": "The energy to part the interface into two relaxed slabs, with the film still strained.", "shortest_distance_across_A": "The shortest distance between an atom of the substrate and one of the film.", "interface_dipole_eV": "How far joining raises the film's levels against the substrate's, from where a common vacuum level puts them.", "standard_errors": "Rough allowances for tied endings, a field in a slab, charge in r²SCAN's bands or a semimetal's gap on the k-mesh. They aren't statistical, and leave out the method's own error."}, "search": ["the learned potential PET-MAD, with D3's dispersion, relaxed 32 placings of 3 pairs of endings, and has a work of separation of 2.99 J/m² for this one", "InSb ends, before relaxing and in one cell of its face, in InSb, InSb at 2.3 Å", "Nb₃Sn ends, before relaxing and in one cell of its face, in Nb₂, Nb₂ at 0.9 Å, Nb₂ at 1.9 Å, Sn₂ at 2.8 Å"], "other_endings": ["in the same DFT with Nb₃Sn ending in Sn, Nb₂ at 0.9 Å, Nb₂ at 1.9 Å, Nb₂ at 2.8 Å (the cut goes through a plane of Sn₂, and leaves it partly filled, with Sn), which ranks 1.04 J/m² behind: electron barrier 0.12 eV, hole barrier −0.03 eV, dipole −0.11 eV and work of separation 1.90 J/m², with a bare work function of 4.51 eV for Nb₃Sn and Nb–Sb nearest across (its joined cell's furthest atom, of In, moved 2.84 Å; less sure, for charge in r²SCAN's own bands, a negative barrier, a rearranged joined cell and the start of a reaction or of mixing)"], "bonding": "shortest distance across 2.74 Å (Nb–Sb, the film's atom first); contacts within 1.17 times their covalent radii and 0.7 Å of both atoms' shortest: Nb–Sb 19.1 per nm² at 2.74–3.24 Å, Nb–In 18.3 per nm² at 2.75–3.36 Å", "structure": {"cell_A": [[9.231, 0.0, 0.0], [0.0, 13.055, 0.0], [0.0, 0.0, 50.4]], "symbols": "In Sb In Sb In Sb In Sb In Sb In Sb In Sb In Sb In Sb In Sb In Sb In Sb In Sb In Sb In Sb In Sb In Sb In Sb In Sb In Sb In Sb In Sb In Sb In Sb In Sb In Sb In Sb In Sb In Sb In Sb In Sb In Sb In Sb In Sb In Sb In Sb In Sb In Sb In Sb In Sb Sn Sn Nb Nb Nb Nb Nb Nb Sn Sn Nb Nb Nb Nb Nb Nb Sn Sn Nb Nb Nb Nb Nb Nb Sn Sn Nb Nb Nb Nb Nb Nb Sn Sn Nb Nb Nb Nb Nb Nb Sn Sn Nb Nb Nb Nb Nb Nb Sn Sn Nb Nb Nb Nb Nb Nb Sn Sn Nb Nb Nb Nb Nb Nb Sn Sn Nb Nb Nb Nb Nb Nb Sn Sn Nb Nb Nb Nb Nb Nb Sn Sn Nb Nb Nb Nb Nb Nb Sn Sn Nb Nb Nb Nb Nb Nb", "substrate_atoms": 80, "positions_from_the_learned_potential_A": [[2.3, 3.73, 8.09], [0.0, 5.1, 7.27], [0.01, 13.0, 9.77], [2.31, 1.58, 9.86], [2.31, 3.26, 12.14], [0.0, 4.9, 12.14], [0.0, 0.0, 14.45], [2.31, 1.63, 14.45], [2.31, 3.26, 16.75], [0.0, 4.9, 16.75], [0.0, 0.0, 19.06], [2.31, 1.63, 19.06], [2.31, 3.26, 21.37], [0.0, 4.9, 21.37], [0.0, 0.0, 23.68], [2.31, 1.63, 23.68], [2.38, 3.74, 25.59], [0.05, 5.21, 26.21], [7.85, 0.49, 27.31], [1.46, 1.75, 27.57], [2.3, 10.26, 8.09], [0.0, 11.63, 7.27], [0.01, 6.47, 9.77], [2.31, 8.11, 9.86], [2.31, 9.79, 12.14], [0.0, 11.42, 12.14], [0.0, 6.53, 14.45], [2.31, 8.16, 14.45], [2.31, 9.79, 16.75], [0.0, 11.42, 16.75], [0.0, 6.53, 19.06], [2.31, 8.16, 19.06], [2.31, 9.79, 21.37], [0.0, 11.42, 21.37], [0.0, 6.53, 23.68], [2.31, 8.16, 23.68], [2.1, 9.54, 26.2], [8.98, 11.26, 25.85], [8.39, 3.45, 28.5], [2.46, 7.6, 28.36], [6.92, 3.73, 8.09], [4.62, 5.1, 7.27], [4.62, 13.0, 9.77], [6.93, 1.58, 9.86], [6.92, 3.26, 12.14], [4.62, 4.9, 12.14], [4.62, 0.0, 14.45], [6.92, 1.63, 14.45], [6.92, 3.26, 16.75], [4.62, 4.9, 16.75], [4.62, 0.0, 19.06], [6.92, 1.63, 19.06], [6.92, 3.26, 21.37], [4.62, 4.9, 21.37], [4.62, 0.0, 23.68], [6.92, 1.63, 23.68], [6.97, 3.31, 25.95], [4.85, 5.14, 26.26], [0.95, 11.89, 28.44], [5.42, 12.03, 28.53], [6.92, 10.26, 8.09], [4.62, 11.63, 7.27], [4.62, 6.47, 9.77], [6.93, 8.11, 9.86], [6.92, 9.79, 12.14], [4.62, 11.42, 12.14], [4.62, 6.53, 14.45], [6.92, 8.16, 14.45], [6.92, 9.79, 16.75], [4.62, 11.42, 16.75], [4.62, 6.53, 19.06], [6.92, 8.16, 19.06], [6.92, 9.79, 21.37], [4.62, 11.42, 21.37], [4.62, 6.53, 23.68], [6.92, 8.16, 23.68], [6.73, 9.53, 26.08], [4.44, 11.2, 25.94], [3.89, 3.29, 28.43], [6.93, 7.71, 28.32], [0.8, 12.09, 43.13], [5.47, 12.04, 43.13], [7.83, 10.39, 42.22], [4.6, 9.39, 42.22], [3.13, 12.06, 41.29], [4.67, 1.18, 41.3], [6.27, 11.47, 40.4], [6.14, 8.29, 40.39], [3.89, 9.89, 39.43], [2.37, 1.17, 39.43], [4.67, 12.6, 38.57], [1.59, 11.52, 38.57], [6.21, 9.88, 37.6], [7.75, 12.06, 37.6], [3.14, 0.63, 36.67], [3.13, 10.43, 36.66], [0.83, 12.06, 35.75], [5.44, 12.06, 35.74], [7.75, 10.43, 34.82], [4.68, 9.33, 34.82], [3.14, 12.04, 33.9], [4.67, 1.18, 33.91], [6.25, 11.49, 32.95], [6.23, 8.25, 32.93], [3.92, 9.85, 32.07], [2.34, 1.17, 32.07], [4.65, 12.6, 31.23], [1.69, 11.45, 31.09], [6.24, 9.86, 30.25], [7.76, 12.06, 30.28], [3.18, 0.59, 29.36], [3.27, 10.28, 29.24], [3.88, 3.39, 43.13], [8.54, 3.34, 43.13], [1.67, 1.68, 42.22], [7.67, 0.69, 42.22], [6.21, 3.36, 41.29], [7.75, 5.54, 41.3], [0.12, 2.77, 40.4], [9.22, 12.64, 40.39], [6.97, 1.18, 39.43], [5.45, 5.52, 39.43], [7.75, 3.9, 38.57], [4.67, 2.81, 38.57], [0.06, 1.18, 37.6], [1.6, 3.36, 37.6], [6.22, 4.98, 36.67], [6.21, 1.72, 36.66], [3.9, 3.35, 35.75], [8.52, 3.35, 35.74], [1.59, 1.72, 34.82], [7.75, 0.63, 34.82], [6.21, 3.37, 33.89], [7.75, 5.53, 33.88], [0.05, 2.82, 32.92], [0.04, 12.6, 32.92], [6.98, 1.2, 32.07], [5.44, 5.54, 32.06], [7.65, 3.95, 31.12], [4.68, 2.79, 31.12], [0.03, 1.15, 30.21], [1.55, 3.35, 30.26], [5.96, 5.18, 29.17], [6.19, 1.62, 29.28], [6.95, 7.74, 43.13], [2.39, 7.69, 43.13], [4.75, 6.04, 42.22], [1.52, 5.04, 42.22], [0.05, 7.71, 41.29], [1.59, 9.89, 41.3], [3.19, 7.12, 40.4], [3.07, 3.94, 40.39], [0.81, 5.54, 39.43], [8.53, 9.87, 39.43], [1.6, 8.25, 38.57], [7.74, 7.16, 38.57], [3.13, 5.53, 37.6], [4.67, 7.71, 37.6], [0.06, 9.33, 36.67], [0.05, 6.08, 36.66], [6.98, 7.7, 35.75], [2.36, 7.71, 35.74], [4.67, 6.08, 34.82], [1.6, 4.98, 34.82], [0.06, 7.7, 33.88], [1.6, 9.88, 33.89], [3.12, 7.14, 32.93], [3.1, 3.91, 32.92], [0.78, 5.56, 32.01], [8.55, 9.86, 32.05], [1.57, 8.29, 31.03], [7.78, 7.15, 31.03], [3.12, 5.53, 30.28], [4.69, 7.7, 30.23], [9.21, 9.22, 29.23], [0.17, 6.12, 29.09]], "relaxed_positions_A": [[2.3, 3.73, 8.09], [0.0, 5.1, 7.27], [0.01, 13.0, 9.77], [2.31, 1.58, 9.86], [2.31, 3.26, 12.14], [0.0, 4.9, 12.14], [0.0, 0.0, 14.45], [2.31, 1.63, 14.45], [2.31, 3.26, 16.75], [0.0, 4.9, 16.75], [0.0, 0.0, 19.06], [2.31, 1.63, 19.06], [2.31, 3.26, 21.37], [0.0, 4.9, 21.37], [0.0, 0.0, 23.68], [2.31, 1.63, 23.68], [2.31, 3.77, 25.58], [-0.05, 5.22, 26.22], [7.93, 0.49, 27.38], [1.49, 1.77, 27.58], [2.3, 10.26, 8.09], [0.0, 11.63, 7.27], [0.01, 6.47, 9.77], [2.31, 8.11, 9.86], [2.31, 9.79, 12.14], [0.0, 11.42, 12.14], [0.0, 6.53, 14.45], [2.31, 8.16, 14.45], [2.31, 9.79, 16.75], [0.0, 11.42, 16.75], [0.0, 6.53, 19.06], [2.31, 8.16, 19.06], [2.31, 9.79, 21.37], [0.0, 11.42, 21.37], [0.0, 6.53, 23.68], [2.31, 8.16, 23.68], [2.14, 9.58, 26.19], [9.0, 11.27, 25.86], [8.38, 3.48, 28.52], [2.39, 7.67, 28.4], [6.92, 3.73, 8.09], [4.62, 5.1, 7.27], [4.62, 13.0, 9.77], [6.93, 1.58, 9.86], [6.92, 3.26, 12.14], [4.62, 4.9, 12.14], [4.62, 0.0, 14.45], [6.92, 1.63, 14.45], [6.92, 3.26, 16.75], [4.62, 4.9, 16.75], [4.62, 0.0, 19.06], [6.92, 1.63, 19.06], [6.92, 3.26, 21.37], [4.62, 4.9, 21.37], [4.62, 0.0, 23.68], [6.92, 1.63, 23.68], [6.83, 3.19, 26.05], [4.8, 5.14, 26.21], [1.01, 11.93, 28.46], [5.41, 12.08, 28.54], [6.92, 10.26, 8.09], [4.62, 11.63, 7.27], [4.62, 6.47, 9.77], [6.93, 8.11, 9.86], [6.92, 9.79, 12.14], [4.62, 11.42, 12.14], [4.62, 6.53, 14.45], [6.92, 8.16, 14.45], [6.92, 9.79, 16.75], [4.62, 11.42, 16.75], [4.62, 6.53, 19.06], [6.92, 8.16, 19.06], [6.92, 9.79, 21.37], [4.62, 11.42, 21.37], [4.62, 6.53, 23.68], [6.92, 8.16, 23.68], [6.78, 9.49, 26.12], [4.51, 11.15, 25.91], [3.93, 3.33, 28.42], [6.95, 7.69, 28.34], [0.78, 12.13, 43.16], [5.45, 12.08, 43.16], [7.81, 10.43, 42.25], [4.58, 9.43, 42.25], [3.12, 12.1, 41.32], [4.66, 1.22, 41.32], [6.25, 11.51, 40.42], [6.13, 8.33, 40.42], [3.88, 9.93, 39.46], [2.36, 1.21, 39.46], [4.66, 12.64, 38.6], [1.57, 11.56, 38.6], [6.19, 9.92, 37.63], [7.73, 12.1, 37.63], [3.12, 0.67, 36.7], [3.12, 10.47, 36.69], [0.81, 12.1, 35.78], [5.43, 12.1, 35.77], [7.73, 10.47, 34.85], [4.66, 9.37, 34.85], [3.12, 12.08, 33.94], [4.67, 1.22, 33.94], [6.23, 11.52, 32.98], [6.21, 8.27, 32.95], [3.9, 9.89, 32.1], [2.35, 1.22, 32.09], [4.64, 12.62, 31.24], [1.67, 11.49, 31.13], [6.24, 9.9, 30.27], [7.78, 12.07, 30.29], [3.21, 0.66, 29.4], [3.31, 10.29, 29.25], [3.86, 3.43, 43.16], [8.53, 3.38, 43.16], [1.66, 1.72, 42.25], [7.66, 0.73, 42.25], [6.19, 3.4, 41.32], [7.73, 5.58, 41.32], [0.1, 2.81, 40.42], [9.21, 12.68, 40.42], [6.95, 1.23, 39.46], [5.43, 5.56, 39.46], [7.73, 3.94, 38.6], [4.65, 2.85, 38.6], [0.04, 1.22, 37.63], [1.58, 3.4, 37.63], [6.2, 5.02, 36.7], [6.19, 1.76, 36.69], [3.89, 3.39, 35.78], [8.5, 3.39, 35.77], [1.58, 1.76, 34.85], [7.74, 0.67, 34.85], [6.2, 3.39, 33.92], [7.73, 5.56, 33.91], [0.04, 2.85, 32.93], [0.04, 12.64, 32.93], [6.96, 1.23, 32.06], [5.44, 5.57, 32.08], [7.66, 4.0, 31.12], [4.68, 2.83, 31.13], [0.06, 1.19, 30.23], [1.56, 3.41, 30.26], [5.98, 5.2, 29.23], [6.2, 1.66, 29.24], [6.94, 7.78, 43.16], [2.37, 7.73, 43.16], [4.73, 6.08, 42.25], [1.5, 5.08, 42.25], [0.04, 7.75, 41.32], [1.58, 9.93, 41.32], [3.18, 7.16, 40.42], [3.05, 3.98, 40.42], [0.8, 5.58, 39.46], [8.51, 9.92, 39.46], [1.58, 8.29, 38.6], [7.73, 7.2, 38.6], [3.12, 5.57, 37.63], [4.66, 7.75, 37.63], [0.05, 9.37, 36.7], [0.04, 6.12, 36.69], [6.97, 7.74, 35.78], [2.35, 7.75, 35.77], [4.65, 6.12, 34.85], [1.58, 5.02, 34.85], [0.04, 7.73, 33.92], [1.59, 9.92, 33.93], [3.12, 7.18, 32.95], [3.11, 3.96, 32.95], [0.78, 5.59, 32.06], [8.54, 9.9, 32.09], [1.56, 8.34, 31.08], [7.79, 7.19, 31.06], [3.1, 5.55, 30.3], [4.68, 7.73, 30.25], [9.18, 9.31, 29.3], [0.2, 6.09, 29.14]], "largest_force_eV_per_A": 0.041}, "notes_on_the_results": {"warnings": ["r²SCAN inverts InSb's bands, at least with spin–orbit coupling, so its shifts are those of its p and s levels at Γ, which were told apart once beforehand. Its edges are less sure for that.", "The Fermi level has reached r²SCAN's own conduction band, whose carriers hold it back, so the barriers are less sure. The edges are read just behind the relaxed atoms.", "A negative barrier's size isn't reliable, since the edges were corrected after the charge had settled, and the k-mesh misses the band's extremum. It means that there is little or no barrier, and that the other is about the gap.", "The joined cell has rearranged, moving an atom of In in InSb by 3.8 Å, and another search could end elsewhere.", "The crystals have begun to react or mix, and the values include that. These atoms have lost at least half of their shortest bonds to their own crystal, and are bonded to the other: 3 Sb of InSb (from In to Nb)."]}, "run_times": ["structure search with the learned potential PET-MAD and D3 (176 atoms): 350 s on 16 vCPUs (Intel Xeon).", "r²SCAN+rVV10 potentials and edges of a bulk crystal in our DFT code (2 atoms): 5 s on 16 vCPUs (AMD EPYC).", "HSE06 band edges of a bulk crystal in our DFT code (2 atoms): 6 s on 16 vCPUs (AMD EPYC).", "r²SCAN+rVV10 relaxation of a slab in our DFT code, 5 runs (80 to 176 atoms): 83 to 972 s each on 16 vCPUs (AMD EPYC).", "r²SCAN+rVV10 single point of a slab in our DFT code, 2 runs (176 atoms): 561 to 846 s each on 60 vCPUs (Intel Xeon).", "r²SCAN+rVV10 single point of a slab in our DFT code, 3 runs (80 to 96 atoms): 66 to 176 s each on 16 vCPUs (AMD EPYC)."]}